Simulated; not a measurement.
{"series": "Adsorption of trimethylsilyl compounds, Me3SiX, on hydroxylated bixbyite Y₂O₃(111), with 3.1 bridging OH per nm²", "what_changes": "the group X", "about": "These values are gathered from the members' own records, and the series may have further members that aren't given here. A pair of members is compared in the methods that have both. The methods disagree on it if two put it in opposite orders, each by more than any stated margin, and it's otherwise too close to tell if one is within that margin. Signs are counted likewise. A percentage is null where the mean size is within the margin. Agreement between methods doesn't show that they're right.", "quantities": [{"quantity": "adsorption energy, in eV", "methods_and_checks": ["Plane-wave PAW DFT, with one adsorbate in a periodic slab's cell. A learned potential proposed the poses, r²SCAN+rVV10 relaxed the best, and the other functionals took its lowest structure, which they relaxed again on metals and left as it was elsewhere, so another form may be lower in them. Each value is for the lowest structure found in which the adsorbate stays whole, counted from the clean slab and the free adsorbate, and is negative for binding. A member that reacted in every start, or in effect in its lowest structure, is missing. Reactions weren't searched for and no barrier was calculated, so a member with no remark on a lower product may be only metastable too. Members can also differ in their cell, as each one's coverage shows, and unlike surfaces in their slab's thickness and in how fully they're ended."], "members": [{"member": "SiHMe3", "note": "0.5 per nm²; H partly bonded to the surface's Y at 2.84 Å; the search also met a lower product of a reaction, at -1.29 eV in r²SCAN+rVV10; its class is unchecked against measurements", "r²SCAN+rVV10": -0.65, "rev-vdW-DF2": -0.53, "RPBE-D3": -0.68, "HSE06-D3": -0.86, "ωB97M-V": -0.67}, {"member": "SiMe4", "note": "0.5 per nm²; H partly bonded to the surface's Y at 2.67 Å; its class is unchecked against measurements", "r²SCAN+rVV10": -0.58, "rev-vdW-DF2": -0.47, "RPBE-D3": -0.63, "HSE06-D3": -0.75, "ωB97M-V": -0.61}, {"member": "SiMe3Cl", "note": "0.5 per nm²; Cl bonded to the surface's Y at 3.12 Å; the search also met a lower product of a reaction, at -3.09 eV in r²SCAN+rVV10; its class is unchecked against measurements", "r²SCAN+rVV10": -0.75, "rev-vdW-DF2": -0.62, "RPBE-D3": -0.69, "HSE06-D3": -0.9, "ωB97M-V": -0.79}, {"member": "SiMe3(NMe2)", "note": "0.5 per nm²; N bonded to the surface's Y at 2.80 Å; its class is unchecked against measurements", "r²SCAN+rVV10": -0.95, "rev-vdW-DF2": -0.77, "RPBE-D3": -0.89, "HSE06-D3": -1.1, "ωB97M-V": -1.01}, {"member": "SiMe3(NHSiMe3)", "note": "0.5 per nm²; H partly bonded to the surface's Y at 2.68 Å, hydrogen-bonded; its class is unchecked against measurements", "r²SCAN+rVV10": -1.06, "rev-vdW-DF2": -0.81, "RPBE-D3": -0.92, "HSE06-D3": -1.29, "ωB97M-V": -1.11}], "agreement": {"margin": 0.05, "all methods": {"on_each_member's_sign": {"agree": 5, "disagree": 0}, "on_each_pair's_order": {"agree": 7, "disagree": 0, "too_close_to_tell": 3}}, "rev-vdW-DF2 against r²SCAN+rVV10": {"on_each_member's_sign": {"agree": 5, "disagree": 0}, "on_each_pair's_order": {"agree": 9, "disagree": 0, "too_close_to_tell": 1}, "mean_difference": 0.158, "mean_absolute_difference_as_percent_of_the_mean_size": 19.8, "mean_absolute_difference_in_changes_between_members_as_percent_of_their_mean_size": 27.0}, "RPBE-D3 against r²SCAN+rVV10": {"on_each_member's_sign": {"agree": 5, "disagree": 0}, "on_each_pair's_order": {"agree": 7, "disagree": 0, "too_close_to_tell": 3}, "mean_difference": 0.036, "mean_absolute_difference_as_percent_of_the_mean_size": 8.5, "mean_absolute_difference_in_changes_between_members_as_percent_of_their_mean_size": 37.3}, "HSE06-D3 against r²SCAN+rVV10": {"on_each_member's_sign": {"agree": 5, "disagree": 0}, "on_each_pair's_order": {"agree": 9, "disagree": 0, "too_close_to_tell": 1}, "mean_difference": -0.182, "mean_absolute_difference_as_percent_of_the_mean_size": 22.8, "mean_absolute_difference_in_changes_between_members_as_percent_of_their_mean_size": 17.5}, "ωB97M-V against r²SCAN+rVV10": {"on_each_member's_sign": {"agree": 5, "disagree": 0}, "on_each_pair's_order": {"agree": 10, "disagree": 0}, "mean_difference": -0.04, "mean_absolute_difference_as_percent_of_the_mean_size": 5.0, "mean_absolute_difference_in_changes_between_members_as_percent_of_their_mean_size": 7.9}}}]}